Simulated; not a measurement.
{"property": "local vibrational modes of a defect", "host": "monoclinic HfO₂", "formula": "HfO2", "defect": "Al on a site of Hf paired with an interstitial H", "symbol": "Al_Hf–H_i", "charge": "0", "space_group_of_the_host": "P2_1/c", "series": ["Local modes of an interstitial H paired with another defect, in monoclinic HfO₂", "Local modes of Al_Hf–H_i in monoclinic HfO₂, by charge", "Local modes of Al_Hf–H_i(0) across hosts"], "method": "Every value is calculated by DFT, and not measured, in the plane-wave PAW program VASP 6.6.1, and is in the meta-GGA r²SCAN unless it's under another method's name. The cell has 96 sites, on the lattice of r²SCAN in our DFT code, with one mean-value k-point, a cutoff of 500 eV and the PAW files Al, H_GW, Hf_sv_GW and O_GW_new. Each run began with a rough one in PBEsol. The form and spin that it starts from were the lowest at this charge in HSE06, in a search of many sites, shapes and spins in our DFT code, on an earlier build, in which this charge is stable for some Fermi levels. That leaves out states whose carrier spreads into the host's bands. Such a search misses a lower form in about 4% of cases. r²SCAN relaxed that start, and moved each light atom (H#2 and Al#1) by ±0.02 Å along three axes. The other force constants began as the perfect supercell's in r²SCAN, with guessed springs for new bonds. Those that a local mode needs were then calculated, by further moves along it, until at least 95% of it lay along calculated moves. That analysis is by our own code. To compare methods, the screened hybrid HSE06 and the GGAs PBEsol and RPBE were each set to relax the defect in that cell, and to move it there along the highest of those modes, up to three (only the highest of a degenerate set), allowing for a small change in their shape. All keep that one lattice. Each method's own would change its values. A stretch's anharmonic levels solve Schrödinger's equation on r²SCAN's curve along that mode alone. That leaves out its coupling to bends, rotation and the neighbours' own motion, which matters most for H between two atoms or in a strong hydrogen bond. There is no dispersion term, spin–orbit coupling, temperature or zero-point expansion of the lattice.", "lab_check": "For modes of H, r²SCAN passed a check against 43 measured lines, mostly stretches, in Si, Ge, III–V and II–VI compounds and oxides. Taking the anharmonic fundamental where one is given, it was 3.3% off on average and 12% at worst, and its changes between defects in one host were 15% off, with the right sign in all 61 that were over 3%. Ten of those stretches have only a harmonic value, which was 5% too high on average. With the same anharmonic shifts, HSE06 was about 4% off (mostly too high), PBEsol 6% (mostly too low) and RPBE 3%. For modes of heavier atoms, r²SCAN passed a check against 45 measured lines in semiconductors, with none in an oxide. It found no mode for one. Its harmonic values of the rest were 2.0% off on average and 9% at worst, and its changes between defects in one host were 8% off, with the right sign in 269 of the 270 that were over 3%. HSE06 was about 2% off, and PBEsol and RPBE 3 to 4% too low. Over both H and heavier atoms, 45 isotope shifts were 4.6% off. Most of the measured lines were read in abstracts, reviews and tables, and no mode in a gap of the host's bands was among them.", "known_error": "In 95 defects in oxides, nitrides and other crystals with wide gaps, a cell of about twice this size changed local modes by 0.5% on average and 2.6% at most, but for one that relaxed otherwise. A 2×2×2 k-mesh changed those of about 120 defects by 0.2% on average and 3% at most. Harder PAW files at 950 eV changed 115 defects' modes by 0.5% on average and 7% at most. Moving every atom changed three defects' by at most 0.2%. A mode near a band's edge can count as local in one cell and not in another, and one can be missed if it's weakly localised, above all in a gap, or if it lies mostly on a displaced neighbour. Under 1,000 cm⁻¹ HSE06's values, which come from its forces, are now and then rough. ", "definitions": "A local mode here lies outside the perfect crystal's phonon bands (over 1% above their top, or in a gap and 2.5% clear of them), and has at least 30% of its kinetic energy on the light atoms and their neighbours. The defect's other atoms may have modes of their own, which are given apart, and only where they were calculated and lie over 2% above the bands. The point group is that of the atoms within about 3 Å of the defect, to 0.05 Å. Modes that it makes degenerate are given as one, at their mean, since the cell's shape and its k-points can split them, and can lower the point group too. Wavenumbers are harmonic unless they're called anharmonic, and are for each element's commonest isotope. Whether a mode shows in infrared absorption or Raman scattering isn't calculated. A light atom's force constants and own wavenumbers are with every other atom held, along its three principal axes, and aren't lines of a spectrum. Its quartiles are those of the wavenumbers among which its kinetic energy along that axis is shared once all atoms move. Inside the host's bands these are rough, since they rest mostly on the perfect crystal's force constants, and are no sharp lines. A small v is a vacancy.", "structure_in_r²SCAN": {"shape": "One Al lies 0.40 Å from a 7-fold site of Hf, with 6 O at 1.87 to 2.16 Å and 1 H at 2.26 Å. One H lies between the sites, with 1 O at 0.97 Å. Those two atoms are 2.26 Å apart.", "point_group": "C1", "atoms_Å": {"Al#1": "0.000 0.000 0.000", "H#2": "-1.655 0.739 1.343", "O#3": "-1.137 1.506 1.045", "O#4": "-1.668 -0.850 0.031", "O#5": "1.028 -1.326 -0.905", "O#6": "-0.730 0.819 -1.569", "O#7": "1.460 1.233 -0.526", "O#8": "0.652 -1.057 1.616", "Hf#9": "-2.931 2.861 0.746"}, "largest_force_left_eV/Å": 0.008}, "electrons_in_r²SCAN": {"net_spin_μB": 0, "least_gap_within_one_spin_at_the_k_point_eV": 4.76, "energies_of_other_net_spins_above_it_unrelaxed_eV": {"2 μB": 4.77}}, "top_of_the_host's_phonon_bands_in_r²SCAN": "820 cm⁻¹, from the force constants of a perfect cell of 144 sites. Those lack the long-range field of the longest longitudinal optical waves, which may lie higher, or in a gap. Without that field a gap among the optical bands can also close, and a mode in it then isn't listed.", "local_modes": [{"r²SCAN_wavenumber_cm⁻¹": 3622, "degeneracy": 1, "lies": "341% above the host's phonon bands", "motion": "It mainly stretches O#3–H#2.", "shares_of_its_kinetic_energy": {"H#2": 0.94, "O#3": 0.06}, "moves_for_a_longest_of_1": {"H#2": "-0.54 -0.78 0.32", "O#3": "0.03 0.05 -0.02"}, "changes_of_bonds_with_those_moves": {"H#2–O#3": 1.06, "H#2–Hf#9": 0.45, "Al#1–H#2": 0.33}, "isotopes_in_r²SCAN": [{"change": "D in place of H at H#2", "wavenumber_cm⁻¹": 2632, "shift_cm⁻¹": -989.2, "ratio_of_H's_to_D's": 1.376}, {"change": "¹⁸O in place of ¹⁶O at O#3", "wavenumber_cm⁻¹": 3610, "shift_cm⁻¹": -11.2}], "anharmonic_in_r²SCAN": {"fundamental_cm⁻¹": 3458, "change_from_the_harmonic_%": -4.5, "first_overtone_cm⁻¹": 6745, "fundamental_with_D_cm⁻¹": 2546, "ratio_of_H's_to_D's": 1.358, "change_in_O#3–H#2_in_Å_and_energy_in_eV": ["-0.252 2.898", "-0.126 0.498", "0.000 0.000", "0.126 0.275", "0.252 0.848", "0.378 1.493"]}, "by_method_cm⁻¹": {"r²SCAN": 3622, "HSE06": 3705, "PBEsol": 3406, "RPBE": 3491}, "methods'_range_as_%_of_their_mean": 8.4}, {"r²SCAN_wavenumber_cm⁻¹": 978, "degeneracy": 1, "lies": "19% above the host's phonon bands", "motion": "H#2 moves across its bond to O#3: a bend, or wag.", "shares_of_its_kinetic_energy": {"H#2": 0.93, "Al#1": 0.02}, "moves_for_a_longest_of_1": {"H#2": "-0.76 0.61 0.22"}, "changes_of_bonds_with_those_moves": {"H#2–Hf#9": -0.84, "Al#1–H#2": 0.92}, "isotopes_in_r²SCAN": [{"change": "D in place of H at H#2", "no_value": "It then mixes with other modes, or no longer counts as local."}], "by_method_cm⁻¹": {"r²SCAN": 978, "HSE06": 977, "PBEsol": 972, "RPBE": 998}, "methods'_range_as_%_of_their_mean": 2.7}], "light_atoms_in_r²SCAN": [{"atom": "H#2", "neighbours_Å": {"O#3": 0.972, "Hf#9": 2.547}, "angle_between_them_°": 62, "nearest_N_O_or_F_that_it_faces": "O#4, at 2.06 Å from it and 2.62 Å from O#3, with an angle of 115° at the H", "principal_axes": [{"axis": "-0.54 -0.78 0.32", "force_constant_eV/Å²": 45.9, "own_wavenumber_cm⁻¹": 3521, "quartiles_cm⁻¹": [3620, 3620, 3620]}, {"axis": "-0.76 0.61 0.20", "force_constant_eV/Å²": 3.38, "own_wavenumber_cm⁻¹": 954, "quartiles_cm⁻¹": [980, 980, 980]}, {"axis": "0.35 0.14 0.92", "force_constant_eV/Å²": 1.13, "own_wavenumber_cm⁻¹": 551, "quartiles_cm⁻¹": [440, 590, 630]}], "harmonic_zero_point_energy_saved_by_D_meV": 88}, {"atom": "Al#1", "neighbours_Å": {"O#4": 1.873, "O#5": 1.906, "O#6": 1.914, "O#7": 1.982, "O#8": 2.038, "O#3": 2.157, "H#2": 2.256}, "principal_axes": [{"axis": "-0.98 -0.13 0.15", "force_constant_eV/Å²": 18.0, "own_wavenumber_cm⁻¹": 426, "quartiles_cm⁻¹": [320, 380, 460]}, {"axis": "-0.19 0.61 -0.77", "force_constant_eV/Å²": 13.0, "own_wavenumber_cm⁻¹": 361, "quartiles_cm⁻¹": [300, 320, 390]}, {"axis": "-0.01 0.78 0.62", "force_constant_eV/Å²": 12.0, "own_wavenumber_cm⁻¹": 347, "quartiles_cm⁻¹": [270, 300, 370]}]}], "bonds_by_method_Å": {"H#2–O#3": {"r²SCAN": 0.972, "HSE06": 0.968, "PBEsol": 0.99, "RPBE": 0.981}, "H#2···O#4": {"r²SCAN": 2.061, "HSE06": 2.067, "PBEsol": 1.963, "RPBE": 1.964}, "mean from Al#1 to O#4, O#5 and O#6": {"r²SCAN": 1.898, "HSE06": 1.896, "PBEsol": 1.908, "RPBE": 1.907}}, "host_crystal": {"primitive_cell_Å": ["5.1136 0.0000 -0.0068", "0.0000 5.1816 0.0000", "-0.8647 0.0000 5.2237"], "supercell_matrices": {"96 sites": [[0, 0, -2], [2, 0, 1], [-1, -2, 0]]}}, "run_times": ["r²SCAN relaxation, force constants and local modes, in VASP, in the small cell (97 atoms): 1,832 s on 32 vCPUs (Intel Xeon).", "HSE06 relaxation and displacements, in VASP, in the small cell (97 atoms): 4,696 s on 32 vCPUs (AMD EPYC).", "PBEsol relaxation and displacements, in VASP, in the small cell (97 atoms): 1,314 s on 16 vCPUs (AMD EPYC).", "RPBE relaxation and displacements, in VASP, in the small cell (97 atoms): 1,390 s on 16 vCPUs (AMD EPYC).", "r²SCAN single point at another spin, in VASP, in the small cell (97 atoms): 145 s on 32 vCPUs (AMD EPYC)."]}